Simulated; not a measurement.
{"property": "segregation of a dopant, solute or vacancy to a planar fault", "host": "InAs", "host_structure": "zinc-blende", "fault": "coherent twin boundary on (1 1 1)", "guest": "interstitial Li, at a charge of +1", "series": ["Interstitials at the coherent twin boundary on (1 1 1) in zinc-blende InAs"], "definition": "A segregation energy is that of the cell with the guest at a site, less that with it at the reference, 6.6 Å from the fault's middle. A negative one means that the fault binds the guest. The twin is a rotated one, which keeps the crystal's polarity. The cell has a uniform background of opposite charge, and no free carriers. The record is for this charge alone, which needn't be the stable one. The fault is polar: in r²SCAN an electron's potential energy steps by +0.012 eV across it, as the height rises towards the cation face. So a positive guest lies 0.012 eV higher anywhere below the fault, until free carriers screen the step. Its energies are shifted to count from the crystal on the other side, with the repeated cell's own field taken out. Every method takes r²SCAN's step, so they agree more than they otherwise would.", "method": "r²SCAN, with plane waves and PAW, in a fixed periodic cell of 240 sites, in which the faults lie 18 Å apart and the guest 15.0 Å from its images. The learned potential PET-MAD, which knows no charge, relaxed 25 starts, in the empty spheres and bonds near the fault and far from it. r²SCAN relaxed every atom from 18 starts, among them the potential's lowest forms, shaken and without symmetry. The plane waves faded out smoothly about a cutoff of 390 eV, with Gaussian smearing of 0.01 eV, and energies are taken to zero width. The k-mesh was 2×2×1, shifted off Γ. The DFT code's search for lower electronic states ran on each final structure, and included magnetic ones. HSE06 and PBEsol repeated the main sites as single points on r²SCAN's structures, at 300 and 300 eV. The structures were scaled by 0.996 for PBEsol, which brings the pure host to that functional's own volume. There is no spin–orbit coupling, and no vibration or temperature. Neighbours are listed out to 3.23 Å, or to 1.22 times the nearest one's distance if that is more.", "known_errors": "No segregation energy has been checked against a measurement. Wider or longer cells moved ten guests' energies by 0.003 eV (3%) on average, and at most by 0.019. A search with about three times the starts, and harder shakes, changed one of 32 cases drawn at random by over 0.01 eV: an interstitial H, by 0.08. None of those guests had a lone pair.", "segregation_energy_on_the_lowest_site_found_in_the_fault's_own_layers_eV": {"r2SCAN": 0.001, "HSE06": 0.002, "PBEsol": 0.0}, "agreement": "Every method is within 0.01 of zero.", "lowest_site_near_the_fault": {"height_ang": 3.97, "segregation_energy_eV": {"r2SCAN": -0.005, "HSE06": -0.006, "PBEsol": -0.006}}, "sites": [{"height_ang": 0.37, "segregation_energy_eV": {"r2SCAN": 0.151}, "r2SCAN": {"neighbours_ang": "3 As at 2.658, 3 In at 3.112, 3 In at 3.177", "bader_charge_e": 0.89, "gap_on_a_mesh_that_misses_the_band_edges_eV": 1.12}}, {"height_ang": 3.09, "segregation_energy_eV": {"r2SCAN": 0.371}, "r2SCAN": {"neighbours_ang": "4 In at 2.824, 6 As at 3.011", "bader_charge_e": 0.88, "gap_on_a_mesh_that_misses_the_band_edges_eV": 1.12}}, {"height_ang": -3.1, "segregation_energy_eV": {"r2SCAN": 0.001, "HSE06": 0.002, "PBEsol": 0.0}, "r2SCAN": {"neighbours_ang": "4 As at 2.638, 3 In at 3.130, 3 In at 3.137", "bader_charge_e": 0.88, "gap_on_a_mesh_that_misses_the_band_edges_eV": 1.12}}, {"height_ang": -3.96, "segregation_energy_eV": {"r2SCAN": 0.385}, "r2SCAN": {"neighbours_ang": "2 In at 2.823, 2 In at 2.827, 3 As at 3.002, 2 As at 3.019, 1 As at 3.023", "bader_charge_e": 0.88, "gap_on_a_mesh_that_misses_the_band_edges_eV": 1.11}}, {"height_ang": 3.97, "segregation_energy_eV": {"r2SCAN": -0.005, "HSE06": -0.006, "PBEsol": -0.006}, "r2SCAN": {"neighbours_ang": "4 As at 2.639, 6 In at 3.132", "bader_charge_e": 0.88, "gap_on_a_mesh_that_misses_the_band_edges_eV": 1.12}}, {"height_ang": -6.62, "role": "the reference", "stands_at_eV": 0.012, "r2SCAN": {"neighbours_ang": "4 As at 2.639, 3 In at 3.129, 3 In at 3.134", "bader_charge_e": 0.88, "gap_on_a_mesh_that_misses_the_band_edges_eV": 1.12}}, {"height_ang": 6.62, "segregation_energy_eV": {"r2SCAN": 0.381}, "r2SCAN": {"neighbours_ang": "4 In at 2.823, 3 As at 3.009, 3 As at 3.014", "bader_charge_e": 0.88, "gap_on_a_mesh_that_misses_the_band_edges_eV": 1.12}}, {"height_ang": -7.5, "segregation_energy_eV": {"r2SCAN": 0.395}, "r2SCAN": {"neighbours_ang": "4 In at 2.823, 5 As at 3.011, 1 As at 3.014", "bader_charge_e": 0.88, "gap_on_a_mesh_that_misses_the_band_edges_eV": 1.12}}], "clean_fault_r2SCAN": {"energy_mJ_per_m2": 13.7, "expansion_along_the_normal_ang": 0.008, "volume_for_each_site_ang3": 28.51}, "perfect_crystal_r2SCAN": {"space_group": "F-43m (216)", "unstrained_cell_to_which_the_indices_refer": {"a_ang": 6.109, "b_ang": 6.109, "c_ang": 6.109, "alpha": 90.0, "beta": 90.0, "gamma": 90.0}, "bulk_modulus_at_fixed_shape_and_sites_GPa": 57, "unstrained_gap_eV": 0.09}, "structures_r2SCAN": {"about": "The atoms are those nearest the guest, in Å from it, with z along the fault's normal.", "cell_ang": [[12.959, -7.482, 0.0], [0.0, 14.964, 0.0], [0.0, 0.0, 35.287]], "at_a_height_of_-3.1_ang": ["Li 0.000 0.000 0.000", "As -2.153 -1.243 0.880", "As 0.001 0.001 -2.639", "As 2.155 -1.243 0.880", "As 0.001 2.488 0.880", "In -2.212 -1.277 -1.808", "In 2.214 -1.277 -1.808", "In 0.001 2.556 -1.808", "In 0.001 -2.554 1.820", "In -2.211 1.278 1.820", "In 2.213 1.278 1.820"], "at_the_reference": ["Li 0.000 0.000 0.000", "As 0.000 0.000 -2.638", "As -2.154 -1.244 0.882", "As 0.000 2.488 0.882", "As 2.155 -1.244 0.882", "In -2.212 -1.278 -1.806", "In 0.000 2.555 -1.807", "In 2.213 -1.278 -1.806", "In 0.001 -2.556 1.814", "In -2.213 1.278 1.814", "In 2.214 1.278 1.814"]}, "run_times": ["r²SCAN relaxation of the perfect crystal, in the DFT code (2 atoms): 10 s on 8 vCPUs (AMD EPYC).", "r²SCAN relaxation of a fault, with single points of it and of the perfect crystal, in the DFT code, 2 runs (20 to 40 atoms): 141 to 866 s each on 16 vCPUs (AMD EPYC, Intel Xeon).", "a search of a guest's sites and forms on the learned potential PET-MAD (240 atoms): 239 s on 16 vCPUs (AMD EPYC).", "r²SCAN runs of the wide cell without a guest, in the DFT code, 2 runs (240 atoms): 127 to 528 s each on 16 vCPUs (AMD EPYC, AMD EPYC 9755).", "r²SCAN relaxation and single point of a guest at one site, in the DFT code, 18 runs (241 atoms): 938 to 2,329 s each on 16 vCPUs (AMD EPYC, Intel Xeon).", "HSE06 single points on r²SCAN's structures, in the DFT code (241 atoms): 3,613 s on 32 vCPUs (Intel Xeon).", "PBEsol search for the perfect crystal's volume, in the DFT code (2 atoms): 4 s on 8 vCPUs (AMD EPYC).", "PBEsol single points on r²SCAN's structures, in the DFT code, 3 runs (241 atoms): 1,114 to 1,553 s each on 16 vCPUs (Intel Xeon)."]}